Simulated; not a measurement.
{"formula": "CrZr3S8", "space_group": "R-3m", "property": "plasma frequency and Fermi velocity", "method": {"name": "r²SCAN+rVV10", "program": "The DFT code and BoltzTraP2 26.3.1", "known_error": "In our tests on 28 metals, its plasma frequencies missed the measured ones by 13% in the median and were mostly too high, most of all in the magnets Fe and FeSn, at 1.7 and 2.6 times the measured."}, "notes": ["BoltzTraP2 interpolated the bands from 775 irreducible k-points. The sums over the Fermi surface are at 300 K, without spin–orbit coupling. The plasma frequency is Drude's, unscreened. All electrons are taken to have one mean free path λ, which isn't calculated. Correlations that make electrons heavier are left out.", "These are the figures of the magnetic order that is given, and can change much with that order.", "The remaining notes are on the crystal's structure and ground state.", "Without a U, r²SCAN+rVV10 can turn an insulating sulfide or selenide with moments into a metal, as r²SCAN did GaV₄S₈ in our tests, though most such metals had no gap in HSE06 either.", "r²SCAN+rVV10 can give a metal moments that are too large, or that the real one lacks, and can choose the wrong order."], "caution": "The crystal's structure or ground state is in some doubt; see the notes after the results.", "structure": {"cell": {"a": 7.206, "c": 17.579}, "sites": [["Cr", "3a", 0, 0, 0], ["Zr", "9e", 0.5, 0, 0], ["S", "6c", 0, 0, 0.2494], ["S", "18h", 0.1591, 0.8409, 0.0802]], "relaxed_in": "r²SCAN+rVV10", "starting_structure": "a guess, made by putting other elements into a known structure and scaling its cell"}, "values": {"plasma_frequency_eV": 1.7, "rms_fermi_velocity_1e5_m_per_s": 2.07, "resistivity_times_mean_free_path_1e-16_ohm_m2": 37.9, "lowest_plasma_frequency_eV": 1.16, "highest_plasma_frequency_eV": 1.91, "resistivity_times_mean_free_path_along_best_axis_1e-16_ohm_m2": 30.6, "resistivity_times_mean_free_path_along_worst_axis_1e-16_ohm_m2": 72.6}, "ground_state": {"method": "r²SCAN+rVV10", "program": "dft", "energy_above_hull_meV_per_atom": 114, "magnetic_order": "antiferromagnetic", "kind_of_order_is_decided_in_this_method": false}, "notes_on_the_results": {"notes": ["The plasma frequency is 1.91 eV in the ab plane and 1.16 along c, with a root mean square of 1.70. On their own k-mesh, these sums have 0.56 states per eV and atom at the Fermi level.", "The resistivity times λ is 30.6 × 10⁻¹⁶ Ω m² in the ab plane and 72.6 along c, with a harmonic mean of 37.9.", "The remaining notes are on the crystal's structure and ground state.", "The crystal's relaxation moved far from the starting structure.", "The crystal's relaxation began in space group C2/m with 12 atoms in the primitive cell, and ended within 0.03 Å of the higher symmetry of space group R-3m.", "The magnetic order is undecided, since the lowest states are too close to rank with confidence.", "The ground state's Fermi level lies about 0.3 eV below a gap of about 1.1 eV, with 2 holes between them for every 24 atoms."]}, "run_times": {"this_property": ["r²SCAN+rVV10 single point with band energies, 8 runs (24 atoms, 192 k-points, spin-polarised): from 56 s (bands at 48 k-points) to 2.2 min (bands at 388 k-points) on 16 vCPUs (AMD EPYC), summing to 13 min.", "BoltzTraP2, band interpolation and Boltzmann transport, 4 runs (24 atoms, 14 bands): from 4 s (48 irreducible k-points) to 7 s (775 irreducible k-points) on 4 vCPUs (AMD EPYC), summing to 21 s.", "Together these used 3.5 vCPU-hours."]}}